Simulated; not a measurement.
{"material": "amorphous Al₅₈Si₄₂ oxide", "family": "silicate, aluminate and oxynitride glasses", "design": {"Al": 58, "Mg": 0, "Sr": 0, "La": 0, "Y": 0, "Sc": 0, "Ta": 0, "Ti": 0, "nitrogen": 0}, "nominal_atomic_percent": {"Al": 21.4, "Si": 15.5, "O": 63.1}, "method": "One small cell of this glass, which a learned potential quenched from the melt. r²SCAN in the DFT code relaxed the atoms without spin, in a cell whose volume the potential had set, and HSE06 was run on the result. A gap lies between a cell's highest filled and lowest empty levels at Γ, so tail and defect states count. The formation energy is from the elements' crystals and O₂ and N₂ molecules, with no correction. The quench is many orders of magnitude faster than any real melt's, and the glass has no hydrogen or pores, so a deposited film may be denser or lighter. This composition may crystallise or unmix when it is really melted.", "check_against_measurements": "None of these values has been checked against measurements.", "atoms_in_the_cell": {"Al": 18, "O": 53, "Si": 13}, "shows_crystalline_order": false, "formation_energy_ev_per_atom": -3.025, "r2scan_gap_ev": 4.83, "hse06_gap_ev": 5.942, "relaxation": {"converged": true, "steps": 4, "energy_change_ev": -0.084, "largest_force_left_ev_per_angstrom": 0.066}, "structure_from_the_learned_potential": {"cubic_cell_side_angstrom": 10.306, "positions_angstrom": {"Al": [[4.245, 1.162, 0.471], [7.439, 1.566, 4.346], [2.14, 9.605, 6.34], [3.324, 2.815, 8.919], [8.562, 6.499, 7.768], [1.581, 0.429, 9.933], [0.83, 1.717, 7.141], [8.938, 3.461, 9.108], [1.086, 4.282, 5.542], [5.522, 6.385, 8.776], [9.001, 9.915, 6.24], [1.425, 3.21, 0.995], [6.261, 3.288, 9.263], [0.847, 7.99, 8.582], [8.32, 2.884, 6.45], [7.547, 3.562, 1.845], [3.838, 8.793, 9.086], [2.867, 5.818, 10.164]], "O": [[7.675, 3.069, 0.121], [0.545, 3.436, 2.482], [7.786, 9.589, 7.44], [0.362, 3.707, 9.891], [5.523, 5.235, 4.85], [6.047, 0.655, 4.138], [9.157, 7.402, 0.772], [2.949, 2.415, 0.474], [4.024, 7.087, 9.662], [5.542, 4.839, 9.494], [6.061, 3.602, 2.792], [3.974, 2.915, 7.296], [1.806, 2.655, 5.902], [3.253, 0.619, 6.094], [1.85, 1.554, 8.582], [5.496, 9.202, 8.821], [0.255, 1.154, 3.675], [6.931, 3.074, 5.192], [0.47, 0.033, 6.632], [7.439, 3.245, 7.959], [4.176, 9.234, 3.364], [9.793, 7.724, 7.581], [6.428, 7.677, 5.043], [7.963, 9.474, 10.002], [4.99, 2.102, 9.494], [0.99, 4.972, 7.11], [2.317, 5.016, 1.392], [2.383, 8.746, 7.951], [7.669, 5.813, 6.43], [5.175, 6.547, 7.092], [7.181, 7.264, 8.762], [1.711, 9.52, 2.559], [0.383, 9.272, 9.839], [0.851, 1.213, 1.044], [1.298, 6.458, 9.401], [8.277, 6.965, 3.293], [5.273, 0.557, 1.647], [4.276, 2.853, 4.701], [0.345, 6.317, 2.543], [8.497, 4.976, 1.721], [2.185, 8.56, 4.992], [8.67, 9.096, 4.748], [9.723, 2.613, 7.635], [9.357, 5.193, 8.675], [3.221, 10.082, 10.149], [6.75, 8.939, 2.78], [9.813, 3.501, 4.979], [2.78, 7.12, 2.808], [2.559, 4.448, 9.085], [1.898, 5.035, 4.227], [8.484, 1.25, 5.71], [9.477, 9.781, 1.859], [8.411, 2.373, 2.999]], "Si": [[3.452, 2.217, 5.965], [0.824, 4.94, 8.725], [2.716, 8.6, 3.488], [0.509, 0.248, 2.354], [9.961, 2.676, 3.551], [9.27, 8.976, 0.475], [7.564, 8.212, 4.004], [7.078, 8.966, 8.712], [9.127, 6.385, 2.073], [6.203, 6.303, 5.878], [5.636, 3.715, 4.355], [1.83, 5.792, 2.823], [5.526, 10.004, 2.968]]}}, "structure_relaxed_by_dft": {"cubic_cell_side_angstrom": 10.306, "positions_angstrom": {"Al": [[4.255, 1.158, 0.481], [7.445, 1.563, 4.356], [2.132, 9.608, 6.324], [3.325, 2.802, 8.921], [8.564, 6.502, 7.757], [1.581, 0.402, 9.921], [0.811, 1.73, 7.144], [8.919, 3.495, 9.127], [1.119, 4.292, 5.531], [5.521, 6.37, 8.767], [8.997, 9.924, 6.221], [1.453, 3.231, 0.979], [6.241, 3.288, 9.282], [0.85, 7.976, 8.574], [8.277, 2.892, 6.485], [7.531, 3.571, 1.867], [3.849, 8.798, 9.07], [2.904, 5.801, 10.14]], "O": [[7.654, 3.08, 0.141], [0.543, 3.439, 2.442], [7.787, 9.57, 7.417], [0.362, 3.711, 9.89], [5.518, 5.228, 4.853], [6.068, 0.638, 4.137], [9.134, 7.398, 0.786], [2.964, 2.422, 0.468], [4.035, 7.093, 9.649], [5.489, 4.83, 9.517], [6.042, 3.575, 2.803], [3.982, 2.906, 7.303], [1.81, 2.659, 5.924], [3.253, 0.611, 6.09], [1.839, 1.543, 8.58], [5.499, 9.226, 8.811], [0.274, 1.172, 3.648], [6.92, 3.066, 5.208], [0.466, 0.045, 6.626], [7.423, 3.298, 7.985], [4.158, 9.268, 3.41], [9.809, 7.703, 7.572], [6.44, 7.673, 5.06], [7.96, 9.474, 9.987], [4.989, 2.08, 9.487], [0.99, 4.971, 7.109], [2.368, 5.018, 1.388], [2.376, 8.755, 7.951], [7.648, 5.799, 6.452], [5.158, 6.541, 7.093], [7.172, 7.26, 8.746], [1.704, 9.513, 2.571], [0.381, 9.251, 9.834], [0.87, 1.194, 1.031], [1.308, 6.452, 9.412], [8.326, 6.973, 3.341], [5.296, 0.548, 1.646], [4.272, 2.836, 4.708], [0.367, 6.303, 2.519], [8.476, 4.988, 1.738], [2.144, 8.537, 4.993], [8.626, 9.159, 4.716], [9.703, 2.624, 7.646], [9.362, 5.207, 8.682], [3.226, 10.074, 10.158], [6.714, 8.889, 2.765], [9.858, 3.532, 4.944], [2.797, 7.131, 2.803], [2.546, 4.436, 9.078], [1.951, 5.037, 4.215], [8.5, 1.279, 5.724], [9.478, 9.786, 1.848], [8.412, 2.385, 3.015]], "Si": [[3.456, 2.211, 5.978], [0.82, 4.942, 8.724], [2.709, 8.598, 3.499], [0.514, 0.249, 2.342], [9.972, 2.696, 3.531], [9.257, 8.967, 0.477], [7.546, 8.209, 4.002], [7.083, 8.954, 8.693], [9.131, 6.384, 2.091], [6.192, 6.297, 5.881], [5.627, 3.708, 4.366], [1.859, 5.798, 2.808], [5.53, 9.987, 2.971]]}}, "run_times": ["a learned potential's quench at 7 K/ps in LAMMPS, 4 melts to a run, 4 runs (401 atoms): 2,951 to 3,167 s each on 4 vCPUs (Intel Xeon).", "a learned potential's quench of 6 small cells in LAMMPS (84 atoms): 207 s on 4 vCPUs (AMD EPYC).", "r²SCAN relaxation, 6 runs (84 atoms): 24 to 88 s each on 16 vCPUs (Intel Xeon).", "r²SCAN single point, 6 runs (84 atoms): 7 to 12 s each on 16 vCPUs (Intel Xeon).", "HSE06 single point, 6 runs (84 atoms): 19 to 33 s each on 16 vCPUs (Intel Xeon)."]}